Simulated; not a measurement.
{"film": "amorphous Ga₂O₃", "defect": "one H in an oxygen vacancy", "series": "Single H atoms in oxygen vacancies in amorphous Ga₂O₃, from site to site", "method": "Plane-wave PAW DFT in our DFT code, at the one k-point (¼, ¼, ¼) and at the film's own fixed lattice. r²SCAN found the structures, with the middle of a smooth cutoff at 330 eV in the searches and then at 540 eV. HSE06, DD-PBE0 and HISS are single points at those structures, at 510 eV. DD-PBE0 has 1/ε∞ = 0.307 of exact exchange, by the film's calculated ε∞, and HISS is a double range-separated hybrid. An even number of electrons was relaxed without spin, and then tested for a lower magnetic state in r²SCAN, but in the hybrids only at saddles with a narrow gap. \"HSE06, relaxed\" is no single point, but has each structure converged again in HSE06. At each charge DFT relaxed starting structures about the site, and for a full shell that stayed there a learned potential proposed more. The lowest form at the site was taken, which needn't be the lowest in the cell. Where hops were searched, it then settled, step by step, into any lower minimum that it reaches with its electrons kept, either over less than 0.2 eV or, if that minimum is no hop away, by a way no higher than its lowest hop. Values are for the settled form unless they say otherwise. Only forms with the H on metal were searched, and a hydroxyl beside trapped electrons may lie lower. Further electrons count as the defect's if a metal within 4.2 Å of the H has a good share of them, so their trap may be a new bond beside it. Some starts at −1 moved metals or an O by 1 to 3 Å to make room for one, and how fast such a form arises is unknown. The learned potential followed up only the first round of those starts, and only where that gave a new or lower form. A hop moves an O or H by over 1.5 Å to another site, or changes what an H is bonded to. It keeps any trapped electrons at every minimum and saddle on its way, and in r²SCAN has a barrier back of at least 0.15 eV. Its barrier is r²SCAN's highest saddle over the start, with no zero-point energy or correction for images. Where it has several, those within 0.1 eV of that one were tested too, and some lower ones, as where its prefactor is large. Its rate adds the waiting time over any of them that lengthens the wait by a quarter or more in some method. An untested one may still be the slowest. A rate is along that one way, and counts no time in any minimum but the start. A hop's end may fall further. A single hop may be undone, so these aren't the activation energies of diffusion. Climbing-image nudged elastic bands (NEBs) ran towards the likeliest neighbouring minima. A saddle was sought at each hump, and any that converged was relaxed down both sides, until saddles, or NEBs with no hump, joined the two ends, or a few rounds had run. The lowest hops found are given, with each sort of end in turn. Rates are from harmonic transition-state theory with quantum modes and no thermal expansion, times Skodje and Truhlar's tunnelling factor for a parabolic barrier. A prefactor is one saddle's rate divided by exp(−barrier/kT), so it includes the zero-point energy, which the barrier leaves out. Every method's rate has r²SCAN's prefactor, in which any other mode within 15 cm⁻¹ of zero counts as 15. The modes are the whole cell's, at the lower cutoff. Structures and charges are r²SCAN's. In, Ga and Zn count as bonded to O within 2.65, 2.35 and 2.5 Å, and to H within 2.45, 2.2 and 2.25. A bond to O is broken or made if it passes that by 0.15 Å on both sides. Coordinates are in Å from the O, the vacant site, the H or the middle of two H.", "film's_making": "The film is modelled by 8 cubic, periodic and stoichiometric cells of 180 atoms, with no surface and no hydrogen of their own. A learned potential cooled each from a melt, at 10 K/ps from 1,900 to 700 K, at no pressure. r²SCAN relaxed the cells to zero pressure, though a cube keeps a shear stress of about 1 GPa, and aged them: it put a vacancy (neutral, and +2) or a proton at each O, or a hydride beside each metal atom, relaxed, undid that and relaxed again, and kept any form that was over 0.04 eV lower with no O–O or metal–metal bond. A wider search can still find lower ones. A sputtered or ALD film isn't made so, and its structure may differ.", "known_errors": "At 34 sites r²SCAN's search was repeated with twice the effort and another seed. Of their 50 lowest barriers, 37 stayed within 0.05 eV. The rest moved by a median of 24%, and three several-fold, mostly as the defect began in another form. At the full cutoff and with opposite finite differences, 12 hops' r²SCAN prefactors moved by 0.08 of a decade (root mean square; 20%), but the harmonic approximation itself wasn't tested. Converged again in cells eight times as large, in r²SCAN at the lower cutoff, 61 barriers moved by 0.10 eV (root mean square; 12% of their mean), and most where the defect rearranges the film widely. Nine more had saddles whose filled level lay over r²SCAN's conduction edge or within 0.3 eV of it, and at least four of those ionised. Even with their electrons kept at the defect, the nine fell by 25% on average (17% in HSE06 at those structures), and two by over 75%. At the same structures, 31 r²SCAN barriers differed in VASP by 0.05 eV (root mean square; 6%). Against the RPA at the same structures, 36 barriers of defects with H were on average 12% lower in r²SCAN, and 7 to 8% in HSE06 and DD-PBE0, while HISS's scattered by 12%. For 24 of bare vacancies, the root mean square difference was 5% in HSE06 and DD-PBE0, 10% in r²SCAN and 14% in HISS.", "lab_check": "We found no measured barrier or rate that is known to be this defect's, so these values are unchecked. Models of films' anneals and transistors' drift that were built on like calculations have missed their tests against measurements.", "cell": {"atoms": "Ga72 O108", "side_Å": 12.87, "film's_density_g/cm³": 5.26}, "site": "cell 5, site 165 (Ga3), an O that was chosen at random, apart from its cell's others", "charges": [{"charge": "+1", "start": {"vacant_O_site_in_the_perfect_film": {"its_metals_(and_how_many_O_each_has)": "Ga at 1.88 Å (5 O), Ga at 1.88 Å (5 O), Ga at 1.93 Å (5 O)", "Bader_charge_e": -1.31, "electron's_potential_energy_over_the_mean_at_O_eV": 0.59}, "hydrogen_is": "H on metal", "hydrogen": [{"nearest_O_Å": 2.485, "its_metals": "Ga at 1.65 Å (4 O), Ga at 2.10 Å (4 O)", "Bader_charge_e": -0.48}]}, "search": "36 relaxations at neighbouring places, 23 NEBs and 30 saddles", "hops": [{"hop": "from H on metal to a hydroxyl", "saddles_on_the_way": 1, "H_moves_Å": [2.16], "film's_change": {"furthest_move": "O by 0.68 Å", "move_over_0.5_Å": "1 O", "bonds_broken": "1 Ga–O"}, "saddle": {"its_unstable_mode_moves_most": "H", "hydrogen": [{"nearest_O_Å": 1.33, "next_O_Å": 2.65, "between_those_O_Å": 3.06, "nearest_O's_metals": "Ga at 1.85 Å (4 O), Ga at 1.88 Å (5 O)", "its_metals": "Ga at 1.71 Å (3 O)", "Bader_charge_e": 0.13}], "atoms_within_3.5_Å_of_the_moving_H_xyz": "H 0.00 0.00 0.00; O -0.71 0.54 0.99; Ga 1.06 -1.27 -0.41; Ga -0.54 -0.78 2.31; Ga 0.12 2.15 1.38; Ga -1.87 -0.09 -1.82; O 0.64 -2.18 1.37; O -1.09 1.56 -1.87; O -1.67 -1.76 -1.19; O 2.89 -0.92 -0.40; O 1.66 1.54 2.15; O -2.02 -1.97 1.74; O -3.16 0.76 -0.82; O 1.14 -3.01 -1.17; O 2.52 2.30 -0.35", "imaginary_wavenumber_cm⁻¹": 1046}, "end": {"hydrogen_is": "a hydroxyl", "hydrogen": [{"nearest_O_Å": 0.995, "next_O_Å": 2.57, "between_those_O_Å": 3.15, "nearest_O's_metals": "Ga at 1.90 Å (4 O), Ga at 1.92 Å (5 O)", "Bader_charge_e": 0.51}], "trapped_electrons": {"of_the_highest_filled_level": "Ga with 3 O has 32% (and gains 1.01 e), Ga with 4 O has 6% (and gains 0.17 e)", "closest_of_those_metals": "Ga–Ga at 3.06 Å, against 3.10 in the perfect film"}}, "end_over_the_start_eV": {"r²SCAN": 0.81, "HSE06": 0.74, "DD-PBE0": 0.76, "HISS": 0.8, "HSE06, relaxed": 0.75}, "barrier_eV": {"r²SCAN": 1.08, "HSE06": 1.1, "DD-PBE0": 1.13, "HISS": 1.18, "HSE06, relaxed": 1.11}, "barrier's_range_across_methods": {"eV": 0.1, "percent_of_their_mean": 8}, "repeats": [{"method": "Exact exchange with RPA correlation in our DFT code, on r²SCAN's orbitals, with a screening cutoff of 200 eV and at the same k-point and structures. The program warns of so coarse a mesh, but in one InGaZnO₄ cell a 2×2×2 one moved a level and two barriers by under 0.01 eV (about 1% of a barrier).", "barrier_eV": 1.27}], "zero-point_change_eV": -0.05, "rates": {"100 °C": {"prefactor_THz": 50.0, "log10_of_the_rate_per_second": {"r²SCAN": -0.9, "HSE06": -1.2, "DD-PBE0": -1.6, "HISS": -2.2, "HSE06, relaxed": -1.2}, "range_in_decades": 1.3, "H's_rate_over_D's": 2.6}, "250 °C": {"prefactor_THz": 27.0, "log10_of_the_rate_per_second": {"r²SCAN": 3.0, "HSE06": 2.8, "DD-PBE0": 2.5, "HISS": 2.1, "HSE06, relaxed": 2.8}, "range_in_decades": 0.9, "H's_rate_over_D's": 1.9}, "400 °C": {"prefactor_THz": 21.0, "log10_of_the_rate_per_second": {"r²SCAN": 5.2, "HSE06": 5.1, "DD-PBE0": 4.8, "HISS": 4.5, "HSE06, relaxed": 5.0}, "range_in_decades": 0.7, "H's_rate_over_D's": 1.7}}}, {"hop": "from H on metal to a hydroxyl", "saddles_on_the_way": 1, "H_moves_Å": [2.4], "film's_change": {"furthest_move": "O by 0.65 Å", "move_over_0.5_Å": "1 O", "bonds_made": "1 Ga–O"}, "saddle": {"its_unstable_mode_moves_most": "H", "hydrogen": [{"nearest_O_Å": 1.203, "next_O_Å": 2.6, "between_those_O_Å": 2.96, "nearest_O's_metals": "Ga at 1.82 Å (4 O), Ga at 1.88 Å (4 O)", "Bader_charge_e": 0.28}], "atoms_within_3.5_Å_of_the_moving_H_xyz": "H 0.00 0.00 0.00; O -0.80 0.74 -0.50; Ga 0.76 -1.55 0.88; Ga -2.11 -0.53 -0.48; O -1.01 0.15 2.39; Ga -0.41 1.82 -1.99; Ga 1.01 -1.04 -2.33; O 2.42 -0.27 -1.44; O -1.91 -2.18 0.18; O 2.62 -1.25 1.03; O 2.31 1.91 1.01; O 0.18 0.43 -3.13; Ga 3.14 0.40 0.25; Ga -0.12 1.68 2.73; O -0.12 -2.49 -2.08; O 0.87 2.87 -1.31; O -3.31 0.44 0.52; O 0.89 -3.37 0.17", "imaginary_wavenumber_cm⁻¹": 1096}, "end": {"hydrogen_is": "a hydroxyl", "hydrogen": [{"nearest_O_Å": 0.973, "next_O_Å": 2.19, "between_those_O_Å": 2.62, "nearest_O's_metals": "Ga at 1.99 Å (5 O), Ga at 1.99 Å (4 O), Ga at 2.21 Å (5 O)", "Bader_charge_e": 0.61}], "trapped_electrons": {"of_the_highest_filled_level": "Ga with 3 O has 24% (and gains 0.73 e), Ga with 4 O has 17% (and gains 0.47 e)", "closest_of_those_metals": "Ga–Ga at 2.60 Å, against 3.10 in the perfect film"}}, "end_over_the_start_eV": {"r²SCAN": 0.89, "HSE06": 0.88, "DD-PBE0": 0.95, "HISS": 1.1, "HSE06, relaxed": 0.88}, "barrier_eV": {"r²SCAN": 1.62, "HSE06": 1.61, "DD-PBE0": 1.65, "HISS": 1.72, "HSE06, relaxed": 1.61}, "barrier's_range_across_methods": {"eV": 0.11, "percent_of_their_mean": 7}, "zero-point_change_eV": -0.06, "rates": {"100 °C": {"prefactor_THz": 280.0, "log10_of_the_rate_per_second": {"r²SCAN": -7.4, "HSE06": -7.3, "DD-PBE0": -7.8, "HISS": -8.7, "HSE06, relaxed": -7.4}, "range_in_decades": 1.5, "H's_rate_over_D's": 3.0}, "250 °C": {"prefactor_THz": 140.0, "log10_of_the_rate_per_second": {"r²SCAN": -1.5, "HSE06": -1.3, "DD-PBE0": -1.8, "HISS": -2.4, "HSE06, relaxed": -1.4}, "range_in_decades": 1.1, "H's_rate_over_D's": 2.0}, "400 °C": {"prefactor_THz": 110.0, "log10_of_the_rate_per_second": {"r²SCAN": 1.9, "HSE06": 2.0, "DD-PBE0": 1.7, "HISS": 1.2, "HSE06, relaxed": 1.9}, "range_in_decades": 0.8, "H's_rate_over_D's": 1.7}}}, {"hop": "H moves among the metals", "saddles_on_the_way": 1, "H_moves_Å": [3.2], "film's_change": {"furthest_move": "O by 0.34 Å", "bonds_made": "1 Ga–O"}, "saddle": {"its_unstable_mode_moves_most": "H", "hydrogen": [{"nearest_O_Å": 2.152, "its_metals": "Ga at 1.58 Å (4 O)", "Bader_charge_e": -0.38}], "atoms_within_3.5_Å_of_the_moving_H_xyz": "H 0.00 0.00 0.00; Ga -0.58 0.90 -1.15; O -0.89 -1.40 1.37; O 0.72 2.17 -0.39; O -2.01 -0.58 -1.17; O 0.76 0.82 2.16; Ga -0.99 0.26 2.29; O 0.14 -0.07 -2.66; Ga 1.81 -0.93 -1.99; Ga -1.06 -2.00 -1.90; Ga -2.56 -1.63 0.36; O 0.67 -2.44 -1.85; Ga 1.48 2.47 1.27; Ga 0.36 -2.67 1.79; O 2.67 0.76 -1.94; O -1.49 2.37 -2.02", "imaginary_wavenumber_cm⁻¹": 485}, "end": {"hydrogen_is": "H on metal", "hydrogen": [{"nearest_O_Å": 2.503, "its_metals": "Ga at 1.61 Å (5 O)", "Bader_charge_e": -0.47}]}, "end_over_the_start_eV": {"r²SCAN": 1.39, "HSE06": 1.43, "DD-PBE0": 1.47, "HISS": 1.56, "HSE06, relaxed": 1.42}, "barrier_eV": {"r²SCAN": 2.27, "HSE06": 2.33, "DD-PBE0": 2.4, "HISS": 2.56, "HSE06, relaxed": 2.33}, "barrier's_range_across_methods": {"eV": 0.29, "percent_of_their_mean": 12}, "zero-point_change_eV": -0.06, "rates": {"100 °C": {"prefactor_THz": 47.0, "log10_of_the_rate_per_second": {"r²SCAN": -17.0, "HSE06": -17.7, "DD-PBE0": -18.7, "HISS": -20.9, "HSE06, relaxed": -17.7}, "range_in_decades": 3.9, "H's_rate_over_D's": 1.3}, "250 °C": {"prefactor_THz": 37.0, "log10_of_the_rate_per_second": {"r²SCAN": -8.3, "HSE06": -8.8, "DD-PBE0": -9.5, "HISS": -11.1, "HSE06, relaxed": -8.8}, "range_in_decades": 2.8, "H's_rate_over_D's": 1.3}, "400 °C": {"prefactor_THz": 34.0, "log10_of_the_rate_per_second": {"r²SCAN": -3.5, "HSE06": -3.9, "DD-PBE0": -4.4, "HISS": -5.6, "HSE06, relaxed": -3.9}, "range_in_decades": 2.2, "H's_rate_over_D's": 1.3}}}]}], "note_on_the_runs": "A run of rough relaxations has up to four, with the time of all and the steps of the longest.", "run_times": ["rough r²SCAN relaxations of a search, in our DFT code, 9 runs (180 atoms): 433 to 670 s each on 8 vCPUs (AMD EPYC).", "rough r²SCAN bands, with their saddles and descents, in our DFT code, 23 runs (180 atoms): 181 to 2,469 s each on 8 vCPUs (AMD EPYC, Intel Xeon).", "r²SCAN saddle search and single point, in our DFT code, 3 runs (180 atoms): 342 to 362 s each on 8 vCPUs (AMD EPYC).", "single points in HSE06, DD-PBE0, HISS, with the search for lower states, in our DFT code, 6 runs (180 atoms): 37 to 56 s each on one H200.", "HSE06 saddle search and single point, in our DFT code, 3 runs (180 atoms): 23 to 41 s each on one H200.", "r²SCAN relaxation and single point, in our DFT code, 3 runs (180 atoms): 263 to 372 s each on 8 vCPUs (AMD EPYC, Intel Xeon).", "HSE06 relaxation and single point, in our DFT code, 3 runs (180 atoms): 21 to 30 s each on one H200.", "the whole cell's rough r²SCAN force constants, by finite differences, in our DFT code, 4 runs (180 atoms): 176 to 237 s each on one H200.", "single point with r²SCAN, then the RPA, in our DFT code, 2 runs (180 atoms): 85 to 88 s each on one H200."]}